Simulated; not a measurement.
{"formula": "ScHfIr6", "space_group": "P4/mmm", "property": "orbital make-up of the electronic states", "method": {"name": "r²SCAN, with Löwdin's projections of the states", "program": "our DFT code", "known_error": "In our tests on 61 crystals, our DFT code and VASP agreed within 0.05 eV on a centre and 1 point on a share nine times in ten, but another choice of orbitals often changes a share by 10 to 60% of itself, and typically moves a centre by 0.1 eV, or by 0.3 for an early metal's d and 0.7 for a metal's p."}, "notes": ["Our DFT code projects the states on free atoms' orbitals, made orthogonal by Löwdin's method, and our own script averages over energy, so counts and shares are approximate.", "A shell's centre is the mean energy of the middle 80% of its filled states, over all its element's atoms, and its marks are the means around their 10% and 90% points. Its count includes its share of the bonds, so a formally empty shell has one too.", "Energies are from the Fermi level, and states are counted down to −12 eV, or −17 for Sc 3d and Hf 5d. A shell may have gaps between its marks, so its centre is a mean and needn't be a level. Weight in a distant band can pull a mark far out, and the centre too.", "Densities of states are of both spins, and are converged to about 5%, except beside narrow peaks and in dips. Those at the Fermi level are averaged over about 0.1 eV, so beside a steep edge they take in its tail.", "The rest of the states lies in shells that aren't named, such as most elements' outer s, or in no orbital, as between the atoms. Most metals' empty p shells aren't projected on, so their neighbours' counts and shares take in part of that weight.", "The d shell of Sc is wide enough to take in part of the neighbours' states, so its weight in the filled states and at the Fermi level can be too high.", "These states are calculated without spin–orbit coupling, which would split Hf 5d and Ir 5d."], "structure": {"cell": {"a": 5.56, "c": 3.929}, "sites": [["Sc", "1a", 0, 0, 0], ["Hf", "1c", 0.5, 0.5, 0], ["Ir", "2f", 0, 0.5, 0], ["Ir", "4k", 0.2491, 0.2491, 0.5]], "relaxed_in": "r²SCAN", "starting_structure": "a guess, made by putting other elements into another crystal's structure, and relaxing or resizing it with learned potentials"}, "values": {"filled_shells": {"Sc 3d": {"electrons_per_atom": 1.9, "centre_eV": -2.74, "lower_mark_eV": -5.6, "upper_mark_eV": -0.4}, "Hf 5d": {"electrons_per_atom": 3.1, "centre_eV": -3.33, "lower_mark_eV": -5.9, "upper_mark_eV": -0.6}, "Ir 5d": {"electrons_per_atom": 7.9, "centre_eV": -2.98, "lower_mark_eV": -5.4, "upper_mark_eV": -0.7}}, "states_at_the_fermi_level_per_eV_per_atom": 0.99, "mean_states_per_eV_per_atom_in_ranges_from_the_fermi_level": {"−1.5 to 0 eV": 1.14, "−0.3 to 0 eV": 1.09, "0 to 0.3 eV": 0.73, "0 to 1.5 eV": 0.48}, "shares_at_the_fermi_level_percent": {"Ir 5d": 68, "Hf 5d": 8, "Sc 3d": 7, "the rest": 17}, "states_at_the_fermi_level_per_eV_per_atom_of_its_element": {"Sc 3d": 0.58, "Hf 5d": 0.61, "Ir 5d": 0.9}}, "ground_state": {"method": "r²SCAN", "program": "our DFT code", "energy_above_hull_meV_per_atom": 8, "magnetic_order": "none"}, "notes_on_the_results": {"notes": ["Within 1.5 eV of the Fermi level the density of states, per eV and atom and averaged over about 0.1 eV, is highest (1.63) at −0.95 eV. Within 1.5 eV of the Fermi level it is lowest (0.31) at +0.70 eV."]}, "run_times": {"this_property": ["Our DFT code, r²SCAN single point with density of states (8 atoms, 441 k-points, 2,448-point k-mesh for the density of states): 15 s on 16 vCPUs (AMD EPYC)."]}}